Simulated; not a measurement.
{"property": "how strain changes a point defect's energies", "host": "monoclinic HfO2", "formula": "HfO2", "defect": "Al on a site of Hf paired with Al on a site of Hf", "symbol": "Al_Hf–Al_Hf", "method": "Plane-wave PAW DFT, in a supercell of 144 sites with one k-point away from Γ, Gaussian smearing of 0.01 eV and no symmetry, at 0 K and without vibrations, dispersion or spin–orbit coupling. Each charge starts from its own lowest site, structure and spin, which a search of many sites, rebonded shapes and random moves had found in r²SCAN and HSE06, without strain and with an older build. HSE06 relaxed the atoms to 0.005 eV/Å without strain, and to 0.01 at each strain of the series. DD-r²SCAN and r²SCAN each moved the atoms again, without strain. Each method has its own lattice and elastic constants, and its cutoff's middle is 510 eV in HSE06, 570 eV in DD-r²SCAN and 570 eV in r²SCAN. DD-r²SCAN is a dielectric-dependent global hybrid on r²SCAN, whose 22.0% of exact exchange is the inverse of r²SCAN's optical permittivity. Each relaxed cell was searched for lower electronic states. A strained one starts from the unstrained structure and magnetic order, so another form may come lower under strain. Dipoles come from the stress less the perfect supercell's, averaged over the defect's own symmetry. Charged formation energies have Kumagai and Oba's correction, with r²SCAN's static permittivity and its slope in the strain. Their dipoles take the band edge's own slope, in place of the program's estimated offset.", "known_error": "Against measurements, and as a share of their mean size, HSE06 missed the volumes of 12 dopants in Si, Ge, GaAs and diamond by 20% on average, the pressure shifts of 16 levels in Si, Ge, GaAs and InP by 19%, and the traceless dipoles of 6 defects in Si and diamond by 26%, with every clear sign right. Most of those levels' shifts are largely the band's own. No other host was checked, and so no oxide or nitride.", "definitions": "Strain and stress are positive in tension. The conventional cell's a lies along x and its b in the plane of x and y, and tensors are listed as xx, yy, zz, yz, xz and xy. The elastic dipole is minus the formation energy's slope in the strain, with the atoms' chemical potentials fixed. The relaxation volume is that energy's slope in the pressure, where 1 Å³ is 6.24 meV/GPa. It's the crystal's change of volume at a fixed number of sites. An atom's listed neighbours are only its nearest, and may leave out bonds that are over about a tenth longer. A charged defect's values depend on where its electrons go, and have the Fermi level tied to the valence band's top unless they name the conduction band. Where a strain splits either edge, dipoles and slopes take its mean, while the series takes the highest valence state and the lowest conduction one. Under biaxial strain the crystal is a film on the named plane with a free face, and under uniaxial stress a bar along the named direction with free sides, both by linear elasticity. The values hold only for the printed form and its copies under the host's symmetry. Any form on an unlike site or along an unlike bond wasn't strained, though it can lie close in energy and have slopes of the other sign.", "notes": ["By the search it can also take the charge +2, at which it wasn't strained."], "host_crystal": {"space_group": "P2_1/c", "a_b_c_Å": {"HSE06": [5.127, 5.174, 5.302], "DD-r²SCAN": [5.102, 5.164, 5.274], "r²SCAN": [5.113, 5.182, 5.295]}, "β_in_HSE06_degrees": 99.6, "volume_per_atom_Å3": {"HSE06": 11.56, "DD-r²SCAN": 11.42, "r²SCAN": 11.53}, "bulk_modulus_GPa": {"HSE06": 209, "DD-r²SCAN": 202, "r²SCAN": 195}, "elastic_constants_in_HSE06_GPa": {"C11": 358, "C12": 180, "C13": 107, "C15": 45, "C22": 421, "C23": 174, "C25": -9, "C33": 305, "C35": 2, "C44": 97, "C46": -11, "C55": 101, "C66": 141}, "band_gap_eV": {"HSE06": 5.72, "DD-r²SCAN": 6.59, "r²SCAN": 4.59}, "gap_under_pressure_meV_per_GPa": {"HSE06": 0.4, "DD-r²SCAN": 7.8, "r²SCAN": 5.4}, "dipole_to_add_per_unit_charge_for_the_conduction_band_in_HSE06_eV": [0.9, 1.7, -2.1, 0.0, -2.7, 0.0]}, "states": [{"charge": 0, "net_spin_μB": 0, "structure_in_HSE06": {"point_group_within_0.1_Å": "-1", "in_words": "One Al has 5 O at 1.83 to 2.02 Å and 1 O at 2.21 Å, and lies 0.38 Å from a site of Hf, which in the perfect crystal has 7 neighbours at a mean 2.15 Å. A second has the same distances. The host's other largest moves are O by 0.77 Å and O by 0.77 Å.", "nearest_atoms_Å": ["Al 1.08 -0.27 1.85", "Al -1.09 0.27 -1.86", "O 1.67 -0.88 3.48", "O -1.67 0.88 -3.48", "O 0.22 0.54 0.42", "O -0.22 -0.55 -0.42", "O 2.57 0.85 1.88", "O -2.58 -0.86 -1.88", "O 1.92 -1.63 0.84", "O -1.92 1.63 -0.84", "O 0.55 1.31 -2.41", "O -0.55 -1.31 2.40", "O -0.16 1.32 2.74", "O 0.15 -1.33 -2.75"]}, "Bader_charges_and_volumes_in_HSE06": "Al +2.59 e and 3.3 Å³; Al +2.59 e and 3.3 Å³; the perfect host's Hf +2.77 e and 9.8 Å³; the perfect host's O -1.39 e and 12.5 Å³", "elastic_dipole_eV": {"HSE06": [-15.4, -22.9, -2.6, -6.8, 3.3, 6.4], "DD-r²SCAN": [-16.4, -25.6, -2.9, -6.9, 3.7, 6.4], "r²SCAN": [-15.0, -23.9, -2.3, -6.6, 3.7, 5.9]}, "relaxation_volume_Å3": {"HSE06": -8.3, "DD-r²SCAN": -8.5, "r²SCAN": -8.1}, "slopes_of_the_formation_energy": {"meV_per_%_of_biaxial_strain": {"(0 0 1)": {"HSE06": 370, "DD-r²SCAN": 403, "r²SCAN": 379}}, "meV_per_%_of_strain_under_uniaxial_stress": {"[1 0 0]": {"HSE06": 79, "DD-r²SCAN": 77, "r²SCAN": 73}}}}, {"charge": -2, "net_spin_μB": 0, "structure_in_HSE06": {"point_group_within_0.1_Å": "1", "in_words": "One Al has 5 O at 1.85 to 2.02 Å, and lies 0.22 Å from a site of Hf, which in the perfect crystal has 7 neighbours at a mean 2.15 Å. One Al has 5 O at 1.87 to 2.06 Å and 1 O at 2.23 Å, and lies 0.22 Å from a site of Hf, which in the perfect crystal has 7 neighbours at a mean 2.15 Å. The host's other largest moves are O by 0.42 Å, O by 0.38 Å and O by 0.31 Å.", "nearest_atoms_Å": ["Al 0.25 1.49 -1.35", "Al -0.25 -1.49 1.35", "O 1.74 0.40 -1.13", "O 1.15 2.89 -2.18", "O 1.28 -0.43 1.52", "O -1.10 -0.42 -0.01", "O 0.68 -2.91 0.47", "O 0.37 -2.17 3.04", "O 0.83 2.14 0.38", "O -0.59 0.24 -2.65", "O -1.37 2.42 -0.59", "O -1.86 -2.57 2.06", "O -1.46 0.04 2.45", "O -1.22 2.72 -3.27", "O -1.70 -2.81 -0.69"]}, "Bader_charges_and_volumes_in_HSE06": "Al +2.58 e and 3.7 Å³; Al +2.59 e and 3.5 Å³", "elastic_dipole_eV": {"HSE06": [-6.0, -20.5, -5.2, -1.4, 1.2, 2.1], "DD-r²SCAN": [-4.7, -22.8, -1.8, -1.7, 0.8, 2.2], "r²SCAN": [-4.2, -21.3, -2.0, -1.5, 1.2, 2.1]}, "relaxation_volume_Å3": {"HSE06": -5.9, "DD-r²SCAN": -3.4, "r²SCAN": -3.7}, "relaxation_volume_with_the_Fermi_level_at_the_conduction_band_Å3": {"HSE06": -6.0, "DD-r²SCAN": -5.9, "r²SCAN": -5.4}, "slopes_of_the_formation_energy": {"meV_per_%_of_biaxial_strain": {"(0 0 1)": {"HSE06": 221, "DD-r²SCAN": 260, "r²SCAN": 240}}, "meV_per_%_of_strain_under_uniaxial_stress": {"[1 0 0]": {"HSE06": -19, "DD-r²SCAN": -43, "r²SCAN": -38}}}}], "levels": [{"transition": "(0/-2)", "notes": ["These charges' lowest forms are different centres, on unlike sites, along unlike axes or with their parts exchanged. So this level and its shifts hold only if the defect can move from one to the other."], "above_the_valence_band_eV": {"HSE06": 1.78, "DD-r²SCAN": 2.14, "r²SCAN": 0.94}, "growth_of_its_distance_from_the_valence_band_meV_per_GPa": {"HSE06": 8, "DD-r²SCAN": 16, "r²SCAN": 14}, "growth_of_its_distance_from_the_conduction_band_meV_per_GPa": {"HSE06": -7, "DD-r²SCAN": -8, "r²SCAN": -8}}], "agreement_of_the_methods": "Each of the defect's volumes and slopes has 3 methods. Of the 9 that aren't close to zero, they agree on every sign, and their range is a median 13% of the largest size. They agree on the order of the charges' volumes.", "series_in_HSE06": {"hydrostatic_pressure": {"volume_change_%": [-1.5, 0.0, 1.5], "pressure_GPa": [3.05, 0.0, -3.16], "band_gap_eV": [5.732, 5.718, 5.723], "charge_0": {"change_in_formation_energy_meV": [-172, 0, 148], "mean_distance_from_Al_to_its_5_nearest_O_Å": [1.889, 1.893, 1.895]}, "charge_-2": {"change_in_formation_energy_meV": [-97, 0, 127], "mean_distance_from_Al_to_its_5_nearest_O_Å": [1.935, 1.937, 1.938]}, "(0/-2)_between_different_centres_above_the_valence_band_eV": [1.816, 1.778, 1.768]}, "biaxial_strain_on_(0 0 1)": {"strain_%": [-2.0, -1.0, 0.0, 1.0, 2.0], "stress_GPa": [-8.91, -4.41, 0.0, 4.24, 8.28], "volume_change_per_unit_strain": 1.08, "band_gap_eV": [5.882, 5.782, 5.718, 5.67, 5.63], "rise_of_the_valence_top_beyond_its_mean_slope_meV": [-37, -8, 0, -7, -28], "charge_0": {"change_in_formation_energy_meV": [-863, -404, 0, 326, 542], "mean_distance_from_Al_to_its_5_nearest_O_Å": [1.882, 1.889, 1.893, 1.893, 1.894]}, "charge_-2": {"change_in_formation_energy_meV": [-498, -239, 0, 202, 356], "mean_distance_from_Al_to_its_5_nearest_O_Å": [1.92, 1.929, 1.937, 1.942, 1.946]}, "(0/-2)_between_different_centres_above_the_valence_band_eV": [1.961, 1.861, 1.778, 1.716, 1.685]}, "uniaxial_stress_along_[1 0 0]": {"strain_%": [-1.0, 0.0, 1.0], "stress_GPa": [-2.48, 0.0, 2.59], "volume_change_per_unit_strain": 0.49, "band_gap_eV": [5.737, 5.718, 5.7], "charge_0": {"change_in_formation_energy_meV": [-82, 0, 75], "mean_distance_from_Al_to_its_5_nearest_O_Å": [1.89, 1.893, 1.896]}, "charge_-2": {"change_in_formation_energy_meV": [23, 0, -15], "mean_distance_from_Al_to_its_5_nearest_O_Å": [1.934, 1.937, 1.94]}, "(0/-2)_between_different_centres_above_the_valence_band_eV": [1.83, 1.778, 1.733]}}, "run_times": ["HSE06 relaxation and search for lower states of the perfect supercell, in the DFT code (144 atoms): 42 s on one H200.", "HSE06 relaxation and search for lower states, in the DFT code, 2 runs (144 atoms): 40 to 45 s each on one H100.", "HSE06 relaxations and searches for lower states under strain of the perfect supercell, in the DFT code, 2 runs (144 atoms): 76 to 92 s each on one H200.", "HSE06 relaxations and searches for lower states under strain of the perfect supercell, in the DFT code (144 atoms): 138 s on one H100.", "HSE06 relaxations and searches for lower states under strain, in the DFT code, 2 runs (144 atoms): 265 to 275 s each on one H100.", "DD-r²SCAN relaxation and search for lower states of the perfect supercell, in the DFT code (144 atoms): 56 s on one H200.", "DD-r²SCAN relaxation and search for lower states, in the DFT code, 2 runs (144 atoms): 56 s each on one H100.", "r²SCAN relaxation and search for lower states of the perfect supercell, in the DFT code (144 atoms): 178 s on 16 vCPUs (AMD EPYC).", "r²SCAN relaxation and search for lower states, in the DFT code, 2 runs (144 atoms): 210 to 288 s each on 16 vCPUs (AMD EPYC 9755, Intel Xeon)."]}